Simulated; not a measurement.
{"material": "Fm-3m PbSe(100) on P-3m1 BaMg₂As₂(10-11)", "family": "junctions of semiconductors and insulators", "design": {"substrate": "BaMg2As2", "film": "PbSe", "fit": 1}, "method": "One abrupt interface between two stoichiometric slabs in vacuum, at 0 K, with the film strained to the substrate. Indices are on the axes of each space group's standard setting. Each crystal was relaxed beforehand in r²SCAN+rVV10 in VASP. The learned potential PET-MAD ranked its faces and endings, and with D3 chose the arrangement, and but for magnetic metals and some other magnets set the film's thinning and inner displacements and each slab's far face, which DFT holds as they are. r²SCAN+rVV10 in our DFT code (PAW, 480 eV, dipole correction) relaxed up to 6 Å on each side of the interface, and the same atoms of each slab alone, for up to three pairs of endings. The values are those of the pair with the highest work of separation less the cost of its two cuts, which is the potential's less what the bare slabs gain in DFT. Band edges are those of the unstrained bulk crystals in HSE06, plus any spin–orbit shift, lined up by the atoms' potentials in each slab's middle, and followed to the interface along any field there. The spin–orbit shifts of PbSe are HSE06's own, on that build. They're how far the whole zone's edges move, against the mean potential, when the coupling is turned on. The spin–orbit shifts of BaMg₂As₂ are from r²SCAN in VASP.", "check_against_measurements": {"summary": "The valence offsets were compared with published measurements on 103 pairs, whatever face was measured, and the conduction offsets on 40, many of them derived from measured gaps. They were 0.91 and 0.93 eV off (root mean square). Half of the valence offsets were within 0.38 eV, but 19 missed by over 1 eV, and the worst by 3.9 eV. Sorted afterwards, those with a face that is said to be made neutral by a partly filled plane, or with a warning of a field, did no better than predicting no change, and those with a gap of over 6 eV were about 1.2 eV off. The work and the dipole are unchecked. About a fifth of the library was added after this comparison: most of its magnets, ordered alloys and semimetals, every crystal of over 24 atoms, and those with Pr, Nd or a noble gas.", "properties": {"valence offset": {"bar": "missed, with a mean error in a change of 0.92 eV, against a bar of 0.35 and 1.76 for predicting no change", "least_change_taken_as_resolved": "0.95 eV"}, "conduction offset": {"bar": "missed, with a mean error in a change of 0.70 eV, against a bar of 0.35 and 1.42 for predicting no change", "least_change_taken_as_resolved": "0.95 eV"}}}, "known_limit": "Our DFT code often warns that a k-mesh, which is shifted off Γ, lacks the crystal's symmetry. For 107 bulk crystals with that warning, the HSE06 gaps were within 0.1 eV of VASP's. Its effect on the slabs is untested.", "warnings": ["Nothing tests how far the two crystals would react in time, or whether this interface could be grown. Other faces, endings or oxygen contents can give very different values."], "caution": "Some of these results are doubtful; see the notes after them.", "substrate": {"formula": "BaMg2As2", "space_group": "P-3m1", "lattice_lengths_A": [4.468, 4.468, 7.729], "face": "(10-11)", "cells_in_the_ending": 1, "outer_planes_before_relaxing": "Mg, BaAs at 0.9 Å, As at 1.2 Å, Mg at 2.0 Å", "on_the_relaxed_bare_face": "each element's outermost atom lies at a depth of 0.0 Å for Mg, 0.4 Å for As and 0.5 Å for Ba", "hse06_gap_eV": 1.57, "r2scan_rvv10_gap_without_spin_orbit_coupling_eV": 1.4, "spin_orbit_coupling_included": true, "bare_ionisation_energy_eV": 3.91, "bare_electron_affinity_eV": 2.34}, "film": {"formula": "PbSe", "space_group": "Fm-3m", "lattice_lengths_A": [6.145, 6.145, 6.145], "face": "(100)", "cells_in_the_ending": 1, "outer_planes_before_relaxing": "PbSe, PbSe at 3.1 Å", "on_the_relaxed_bare_face": "each element's outermost atom lies at a depth of 0.0 Å for Se and 0.0 Å for Pb", "note": "The lattice lengths are the unstrained crystal's, and the bare levels the strained film's.", "hse06_gap_eV": 0.15, "r2scan_rvv10_gap_without_spin_orbit_coupling_eV": 0.57, "spin_orbit_coupling_included": true, "bare_ionisation_energy_eV": 4.55, "bare_electron_affinity_eV": 4.4}, "fit": "4 cells of PbSe(100) on 2 of BaMg₂As₂(10-11), with [011] along [1-210], in 77.2 Å² and 134 atoms; the film is strained by +2.8% and −0.5% in the plane and −0.1% along its normal", "values": {"valence_offset_eV": 0.3, "conduction_offset_eV": -1.12, "work_of_separation_J_per_m2": 0.78, "shortest_distance_across_A": 2.64, "interface_dipole_eV": 0.94, "alignment": "straddling (type I), with the lower conduction edge in PbSe and the higher valence edge in PbSe"}, "standard_errors": {}, "definitions": {"valence_offset_eV": "The film's valence edge less the substrate's.", "conduction_offset_eV": "The film's conduction edge less the substrate's.", "work_of_separation_J_per_m2": "The energy to part the interface into two relaxed slabs, with the film still strained.", "shortest_distance_across_A": "The shortest distance between an atom of the substrate and one of the film.", "interface_dipole_eV": "How far joining raises the film's levels against the substrate's, from where a common vacuum level puts them."}, "search": ["the learned potential PET-MAD, with D3's dispersion, relaxed 32 placings, and has a work of separation of 0.80 J/m² for this one", "BaMg₂As₂ ends, before relaxing and in one cell of its face, in Mg, BaAs at 0.9 Å, As at 1.2 Å, Mg at 2.0 Å", "PbSe ends, before relaxing and in one cell of its face, in PbSe, PbSe at 3.1 Å"], "other_endings": [], "bonding": "shortest distance across 2.64 Å (Se–Mg, the film's atom first); contacts within 1.17 times their covalent radii and 0.7 Å of both atoms' shortest: Se–Mg 2.6 per nm² at 2.64–2.65 Å, Se–Ba 2.6 per nm² at 3.28 Å", "structure": {"cell_A": [[4.468, 0.0, 0.0], [0.0, 17.287, 0.0], [0.0, 0.0, 60.48]], "symbols": "Mg As Ba As Mg Mg As Ba As Mg Mg As Ba As Mg Mg As Ba As Mg Mg As Ba As Mg Mg As Ba As Mg Mg As Ba As Mg Mg As Ba As Mg Mg As Ba As Mg Mg As Ba As Mg Mg As Ba As Mg Mg As Ba As Mg Mg As Ba As Mg Mg As Ba As Mg Pb Se Pb Se Pb Se Pb Se Pb Se Pb Se Pb Se Pb Se Pb Se Pb Se Pb Se Pb Se Pb Se Pb Se Pb Se Pb Se Pb Se Pb Se Pb Se Pb Se Pb Se Pb Se Pb Se Pb Se Pb Se Pb Se Pb Se Pb Se Pb Se Pb Se Pb Se Pb Se", "substrate_atoms": 70, "positions_from_the_learned_potential_A": [[4.47, 3.12, 7.22], [2.23, 4.41, 7.61], [4.47, 6.92, 7.75], [4.47, 0.69, 8.08], [2.23, 1.92, 8.94], [2.23, 4.85, 10.28], [4.47, 6.15, 11.05], [2.23, 8.62, 11.31], [2.23, 2.46, 11.55], [0.0, 3.74, 12.3], [4.47, 6.6, 13.76], [2.23, 7.89, 14.55], [2.23, 1.71, 14.76], [4.47, 4.18, 14.96], [2.23, 5.48, 15.76], [2.23, 8.33, 17.22], [2.23, 0.98, 18.01], [0.0, 3.45, 18.22], [2.23, 5.92, 18.42], [0.0, 7.21, 19.22], [2.23, 1.42, 20.68], [0.0, 2.71, 21.47], [2.23, 5.18, 21.68], [4.47, 7.65, 21.88], [0.0, 0.3, 22.68], [4.47, 3.15, 24.14], [2.23, 4.44, 24.92], [4.45, 6.92, 25.13], [0.04, 0.73, 25.35], [2.29, 2.01, 26.09], [2.29, 4.92, 27.55], [4.43, 6.19, 28.43], [0.13, 0.01, 28.65], [2.41, 2.47, 28.73], [0.2, 3.74, 29.4], [2.23, 11.77, 7.22], [4.47, 13.05, 7.61], [2.23, 15.56, 7.75], [2.23, 9.33, 8.08], [4.47, 10.56, 8.94], [4.47, 13.49, 10.28], [2.23, 14.79, 11.05], [4.47, 17.26, 11.31], [4.47, 11.1, 11.55], [2.23, 12.39, 12.3], [2.23, 15.24, 13.76], [0.0, 16.53, 14.55], [0.0, 10.36, 14.76], [2.23, 12.83, 14.96], [0.0, 14.12, 15.76], [4.47, 16.97, 17.22], [0.0, 9.62, 18.01], [2.23, 12.09, 18.22], [4.47, 14.56, 18.42], [2.23, 15.85, 19.22], [4.47, 10.06, 20.68], [2.23, 11.35, 21.47], [0.0, 13.82, 21.68], [2.23, 16.29, 21.88], [2.23, 8.94, 22.68], [2.23, 11.79, 24.14], [0.0, 13.08, 24.92], [2.25, 15.56, 25.13], [2.19, 9.37, 25.35], [4.41, 10.65, 26.1], [4.41, 13.56, 27.55], [2.27, 14.83, 28.43], [2.11, 8.66, 28.66], [4.29, 11.11, 28.73], [2.03, 12.38, 29.4], [1.07, 17.12, 53.22], [3.31, 1.98, 53.26], [3.31, 1.99, 50.37], [1.08, 17.11, 50.35], [1.08, 17.11, 47.16], [3.32, 1.99, 47.16], [3.32, 1.99, 44.09], [1.08, 17.11, 44.09], [1.08, 17.11, 41.02], [3.32, 1.99, 41.02], [3.32, 1.99, 37.95], [1.08, 17.11, 37.95], [1.0, 17.07, 34.88], [3.29, 1.98, 34.89], [2.95, 1.99, 31.86], [0.93, 17.1, 31.82], [1.07, 12.8, 53.22], [3.31, 14.95, 53.26], [3.31, 14.95, 50.37], [1.08, 12.79, 50.35], [1.08, 12.79, 47.16], [3.32, 14.95, 47.16], [3.32, 14.95, 44.09], [1.08, 12.79, 44.09], [1.08, 12.79, 41.02], [3.32, 14.95, 41.02], [3.32, 14.95, 37.95], [1.08, 12.79, 37.95], [1.14, 12.82, 34.92], [3.32, 14.95, 34.83], [2.99, 15.04, 31.54], [1.25, 12.75, 31.91], [1.07, 8.47, 53.22], [3.31, 10.63, 53.26], [3.31, 10.63, 50.37], [1.08, 8.46, 50.35], [1.08, 8.47, 47.16], [3.32, 10.63, 47.16], [3.32, 10.63, 44.09], [1.08, 8.47, 44.09], [1.08, 8.47, 41.02], [3.32, 10.63, 41.02], [3.32, 10.63, 37.95], [1.08, 8.47, 37.95], [1.15, 8.43, 34.88], [3.38, 10.63, 34.89], [3.7, 10.64, 31.88], [1.24, 8.46, 31.83], [1.07, 4.15, 53.22], [3.31, 6.31, 53.26], [3.31, 6.31, 50.37], [1.08, 4.14, 50.35], [1.08, 4.15, 47.16], [3.32, 6.31, 47.16], [3.32, 6.31, 44.09], [1.08, 4.15, 44.09], [1.08, 4.15, 41.02], [3.32, 6.31, 41.02], [3.32, 6.31, 37.95], [1.08, 4.15, 37.95], [1.01, 4.17, 34.92], [3.35, 6.31, 34.83], [3.66, 6.39, 31.55], [0.93, 4.1, 31.91]], "relaxed_positions_A": [[4.47, 3.12, 7.22], [2.23, 4.41, 7.61], [4.47, 6.92, 7.75], [4.47, 0.69, 8.08], [2.23, 1.92, 8.94], [2.23, 4.85, 10.28], [4.47, 6.15, 11.05], [2.23, 8.62, 11.31], [2.23, 2.46, 11.55], [0.0, 3.74, 12.3], [4.47, 6.6, 13.76], [2.23, 7.89, 14.55], [2.23, 1.71, 14.76], [4.47, 4.18, 14.96], [2.23, 5.48, 15.76], [2.23, 8.33, 17.22], [2.23, 0.98, 18.01], [0.0, 3.45, 18.22], [2.23, 5.92, 18.42], [0.0, 7.21, 19.22], [2.23, 1.42, 20.68], [0.0, 2.71, 21.47], [2.23, 5.18, 21.68], [4.47, 7.65, 21.88], [0.0, 0.3, 22.68], [4.47, 3.15, 24.14], [2.23, 4.44, 24.93], [4.45, 6.92, 25.14], [0.04, 0.73, 25.35], [2.29, 2.01, 26.1], [2.28, 4.93, 27.56], [4.42, 6.21, 28.44], [0.13, 0.02, 28.68], [2.41, 2.48, 28.74], [0.19, 3.76, 29.41], [2.23, 11.77, 7.22], [4.47, 13.05, 7.61], [2.23, 15.56, 7.75], [2.23, 9.33, 8.08], [4.47, 10.56, 8.94], [4.47, 13.49, 10.28], [2.23, 14.79, 11.05], [4.47, 17.26, 11.31], [4.47, 11.1, 11.55], [2.23, 12.39, 12.3], [2.23, 15.24, 13.76], [0.0, 16.53, 14.55], [0.0, 10.36, 14.76], [2.23, 12.83, 14.96], [0.0, 14.12, 15.76], [4.47, 16.97, 17.22], [0.0, 9.62, 18.01], [2.23, 12.09, 18.22], [4.47, 14.56, 18.42], [2.23, 15.85, 19.22], [4.47, 10.06, 20.68], [2.23, 11.35, 21.47], [0.0, 13.82, 21.68], [2.23, 16.29, 21.88], [2.23, 8.94, 22.68], [2.23, 11.79, 24.14], [0.01, 13.09, 24.93], [2.25, 15.57, 25.14], [2.19, 9.37, 25.35], [4.41, 10.66, 26.1], [4.41, 13.57, 27.56], [2.27, 14.85, 28.44], [2.1, 8.67, 28.68], [4.29, 11.12, 28.74], [2.03, 12.4, 29.41], [1.09, 17.12, 53.23], [3.32, 1.98, 53.27], [3.33, 1.99, 50.39], [1.09, 17.11, 50.36], [1.09, 17.11, 47.17], [3.33, 1.99, 47.17], [3.33, 1.99, 44.1], [1.09, 17.11, 44.1], [1.09, 17.11, 41.03], [3.33, 1.99, 41.03], [3.33, 1.99, 37.96], [1.09, 17.11, 37.96], [1.03, 17.08, 34.9], [3.29, 1.99, 34.9], [2.98, 2.0, 31.89], [0.97, 17.11, 31.84], [1.09, 12.8, 53.23], [3.32, 14.95, 53.27], [3.33, 14.95, 50.39], [1.09, 12.79, 50.36], [1.09, 12.79, 47.17], [3.33, 14.95, 47.17], [3.33, 14.95, 44.1], [1.09, 12.79, 44.1], [1.09, 12.79, 41.03], [3.33, 14.95, 41.03], [3.33, 14.95, 37.96], [1.09, 12.79, 37.96], [1.16, 12.82, 34.93], [3.31, 14.96, 34.84], [3.03, 15.04, 31.61], [1.23, 12.77, 31.91], [1.09, 8.47, 53.23], [3.32, 10.63, 53.27], [3.33, 10.63, 50.39], [1.09, 8.46, 50.36], [1.09, 8.47, 47.17], [3.33, 10.63, 47.17], [3.33, 10.63, 44.1], [1.09, 8.47, 44.1], [1.09, 8.47, 41.03], [3.33, 10.63, 41.03], [3.33, 10.63, 37.96], [1.09, 8.47, 37.96], [1.15, 8.44, 34.9], [3.38, 10.64, 34.9], [3.69, 10.65, 31.9], [1.23, 8.46, 31.84], [1.09, 4.15, 53.23], [3.32, 6.3, 53.27], [3.33, 6.31, 50.39], [1.09, 4.14, 50.36], [1.09, 4.15, 47.17], [3.33, 6.31, 47.17], [3.33, 6.31, 44.1], [1.09, 4.15, 44.1], [1.09, 4.15, 41.03], [3.33, 6.31, 41.03], [3.33, 6.31, 37.96], [1.09, 4.15, 37.96], [1.02, 4.16, 34.93], [3.36, 6.32, 34.83], [3.63, 6.39, 31.62], [0.97, 4.13, 31.91]], "largest_force_eV_per_A": 0.068}, "notes_on_the_results": {"warnings": ["Spin–orbit coupling may close or invert PbSe's gap, so its edges may be out by a few tenths of an eV.", "The comparison with measurements had no search of the whole zone, and took every spin–orbit shift from r²SCAN, so it doesn't test how the edges of PbSe are found here."]}, "run_times": ["structure search with the learned potential PET-MAD and D3 (134 atoms): 149 s on 16 vCPUs (AMD EPYC).", "r²SCAN+rVV10 potentials and edges of a bulk crystal in our DFT code, 2 runs (2 to 5 atoms): 4 s each on 16 vCPUs (AMD EPYC).", "HSE06 band edges of a bulk crystal in our DFT code, 2 runs (2 to 5 atoms): 6 s each on 16 vCPUs (AMD EPYC).", "r²SCAN+rVV10 relaxation of a slab in our DFT code, 3 runs (64 to 134 atoms): 92 to 629 s each on 16 vCPUs (AMD EPYC).", "r²SCAN+rVV10 single point of a slab in our DFT code, 3 runs (64 to 134 atoms): 80 to 400 s each on 16 vCPUs (AMD EPYC, Intel Xeon).", "HSE06 band edges of BaMg₂As₂, at listed points and over the zone, in our DFT code (5 atoms): 15 s on 16 vCPUs (Intel Xeon).", "HSE06 band edges of PbSe, at listed points and over the zone, in our DFT code (2 atoms): 9 s on 16 vCPUs (Intel Xeon).", "HSE06 band edges of PbSe over the zone, without and with spin–orbit coupling, each started from r²SCAN, in our DFT code (2 atoms): 41 s on 16 vCPUs (Intel Xeon)."]}